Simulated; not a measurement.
{"material": "Aem2 Bi₂TeO₅(100) on F-43m ZnSe(110)", "family": "junctions of semiconductors and insulators", "design": {"substrate": "ZnSe", "film": "Bi2TeO5", "fit": 1}, "method": "One abrupt interface between two stoichiometric slabs in vacuum, at 0 K, with the film strained to the substrate. Indices are on the axes of each space group's standard setting. Each crystal was relaxed beforehand in r²SCAN+rVV10 in VASP. The learned potential PET-MAD ranked its faces and endings, and with D3 chose the arrangement, and but for magnetic metals and some other magnets set the film's thinning and inner displacements and each slab's far face, which DFT holds as they are. r²SCAN+rVV10 in our DFT code (PAW, 480 eV, dipole correction) relaxed up to 6 Å on each side of the interface, and the same atoms of each slab alone, for up to three pairs of endings. The values are those of the pair with the highest work of separation less the cost of its two cuts, which is the potential's less what the bare slabs gain in DFT. Band edges are those of the unstrained bulk crystals in HSE06, plus any spin–orbit shift from r²SCAN in VASP, lined up by the atoms' potentials in each slab's middle, and followed to the interface along any field there.", "check_against_measurements": {"summary": "The valence offsets were compared with published measurements on 103 pairs, whatever face was measured, and the conduction offsets on 40, many of them derived from measured gaps. They were 0.91 and 0.93 eV off (root mean square). Half of the valence offsets were within 0.38 eV, but 19 missed by over 1 eV, and the worst by 3.9 eV. Sorted afterwards, those with a face that is said to be made neutral by a partly filled plane, or with a warning of a field, did no better than predicting no change, and those with a gap of over 6 eV were about 1.2 eV off. The work and the dipole are unchecked. About a fifth of the library was added after this comparison: most of its magnets, ordered alloys and semimetals, every crystal of over 24 atoms, and those with Pr, Nd or a noble gas.", "properties": {"valence offset": {"bar": "missed, with a mean error in a change of 0.92 eV, against a bar of 0.35 and 1.76 for predicting no change", "least_change_taken_as_resolved": "0.95 eV"}, "conduction offset": {"bar": "missed, with a mean error in a change of 0.70 eV, against a bar of 0.35 and 1.42 for predicting no change", "least_change_taken_as_resolved": "0.95 eV"}}}, "known_limit": "Our DFT code often warns that a k-mesh, which is shifted off Γ, lacks the crystal's symmetry. For 107 bulk crystals with that warning, the HSE06 gaps were within 0.1 eV of VASP's. Its effect on the slabs is untested.", "warnings": ["Only those faces of Bi₂TeO₅ that have small cells were tried, so it may have one of lower energy.", "Nothing tests how far the two crystals would react in time, or whether this interface could be grown. Other faces, endings or oxygen contents can give very different values."], "substrate": {"formula": "ZnSe", "space_group": "F-43m", "lattice_lengths_A": [5.645, 5.645, 5.645], "face": "(110)", "cells_in_the_ending": 1, "outer_planes_before_relaxing": "ZnSe, ZnSe at 2.0 Å", "on_the_relaxed_bare_face": "each element's outermost atom lies at a depth of 0.0 Å for Se and 0.6 Å for Zn", "hse06_gap_eV": 2.34, "r2scan_rvv10_gap_without_spin_orbit_coupling_eV": 1.87, "spin_orbit_coupling_included": true, "bare_ionisation_energy_eV": 6.18, "bare_electron_affinity_eV": 3.84}, "film": {"formula": "Bi2TeO5", "space_group": "Aem2", "lattice_lengths_A": [11.521, 16.439, 5.494], "face": "(100)", "cells_in_the_ending": 1, "outer_planes_before_relaxing": "O₂, BiTe₂ at 0.7 Å, O₂ at 1.6 Å, O₂ at 2.3 Å", "on_the_relaxed_bare_face": "each element's outermost atom lies at a depth of 0.0 Å for O, 0.6 Å for Bi and 0.7 Å for Te", "note": "The lattice lengths are the unstrained crystal's, and the bare levels the strained film's.", "hse06_gap_eV": 3.09, "r2scan_rvv10_gap_without_spin_orbit_coupling_eV": 2.47, "spin_orbit_coupling_included": true, "bare_ionisation_energy_eV": 6.15, "bare_electron_affinity_eV": 3.06}, "fit": "2 cells of Bi₂TeO₅(100) on 4 of ZnSe(110), with [001] along [001], in 90.1 Å² and 208 atoms; the film is strained by +2.7% and −2.9% in the plane and +0.4% along its normal", "values": {"valence_offset_eV": -0.97, "conduction_offset_eV": -0.22, "work_of_separation_J_per_m2": 0.38, "shortest_distance_across_A": 2.06, "interface_dipole_eV": -1.0, "alignment": "staggered (type II), with the lower conduction edge in Bi₂TeO₅ and the higher valence edge in ZnSe"}, "standard_errors": {}, "definitions": {"valence_offset_eV": "The film's valence edge less the substrate's.", "conduction_offset_eV": "The film's conduction edge less the substrate's.", "work_of_separation_J_per_m2": "The energy to part the interface into two relaxed slabs, with the film still strained.", "shortest_distance_across_A": "The shortest distance between an atom of the substrate and one of the film.", "interface_dipole_eV": "How far joining raises the film's levels against the substrate's, from where a common vacuum level puts them."}, "search": ["the learned potential PET-MAD, with D3's dispersion, relaxed 32 placings, and has a work of separation of 0.41 J/m² for this one", "ZnSe ends, before relaxing and in one cell of its face, in ZnSe, ZnSe at 2.0 Å", "Bi₂TeO₅ ends, before relaxing and in one cell of its face, in O₂, BiTe₂ at 0.7 Å, O₂ at 1.6 Å, O₂ at 2.3 Å"], "other_endings": [], "bonding": "shortest distance across 2.06 Å (O–Zn, the film's atom first); contacts within 1.17 times their covalent radii and 0.7 Å of both atoms' shortest: O–Zn 2.2 per nm² at 2.06 Å", "structure": {"cell_A": [[0.0, 5.645, 0.0], [-15.966, 0.0, 0.0], [0.0, 0.0, 56.0]], "symbols": "Zn Se Zn Se Zn Se Zn Se Zn Se Zn Se Zn Se Zn Se Zn Se Zn Se Zn Se Zn Se Zn Se Zn Se Zn Se Zn Se Zn Se Zn Se Zn Se Zn Se Zn Se Zn Se Zn Se Zn Se Zn Se Zn Se Zn Se Zn Se Zn Se Zn Se Zn Se Zn Se Zn Se Zn Se Zn Se Zn Se Zn Se Zn Se Zn Se Zn Se O O Bi Te Te O O O O O Bi Bi Bi O O O O O O Bi Bi Bi O O O O O Te Te Bi O O O O Bi Te Te O O O O O Bi Bi Bi O O O O O O Bi Bi Bi O O O O O Te Te Bi O O O O Bi Te Te O O O O O Bi Bi Bi O O O O O O Bi Bi Bi O O O O O Te Te Bi O O O O Bi Te Te O O O O O Bi Bi Bi O O O O O O Bi Bi Bi O O O O O Te Te Bi O O", "substrate_atoms": 80, "positions_from_the_learned_potential_A": [[-9.98, 3.24, 7.64], [-7.99, 4.36, 7.01], [-11.97, 5.63, 9.08], [-9.98, 1.41, 9.18], [-9.98, 2.83, 11.18], [-11.97, 4.25, 11.13], [-11.97, 0.0, 13.14], [-9.98, 1.41, 13.14], [-9.98, 2.82, 15.14], [-11.97, 4.23, 15.14], [-11.97, 0.0, 17.14], [-9.98, 1.41, 17.14], [-9.98, 2.82, 19.13], [-11.97, 4.23, 19.13], [-11.94, 0.01, 21.09], [-9.96, 1.42, 21.13], [-9.88, 2.75, 23.19], [-11.92, 4.17, 23.04], [-11.96, 0.36, 24.52], [-9.99, 1.43, 25.22], [-5.99, 3.24, 7.64], [-3.99, 4.36, 7.01], [-7.98, 5.63, 9.08], [-5.99, 1.41, 9.18], [-5.99, 2.83, 11.18], [-7.98, 4.25, 11.13], [-7.98, 0.0, 13.14], [-5.99, 1.41, 13.14], [-5.99, 2.82, 15.14], [-7.98, 4.23, 15.14], [-7.98, 0.0, 17.14], [-5.99, 1.41, 17.14], [-5.99, 2.82, 19.13], [-7.98, 4.23, 19.13], [-7.97, 5.63, 21.16], [-5.99, 1.42, 21.13], [-5.99, 2.79, 23.17], [-7.96, 4.24, 23.19], [-7.94, 0.03, 25.17], [-6.02, 1.53, 25.2], [-2.0, 3.24, 7.64], [-0.0, 4.36, 7.01], [-3.99, 5.63, 9.08], [-2.0, 1.41, 9.18], [-1.99, 2.83, 11.18], [-3.99, 4.25, 11.13], [-3.99, 0.0, 13.14], [-2.0, 1.41, 13.14], [-2.0, 2.82, 15.14], [-3.99, 4.23, 15.14], [-3.99, 0.0, 17.14], [-2.0, 1.41, 17.14], [-2.0, 2.82, 19.13], [-3.99, 4.23, 19.13], [-4.01, 5.63, 21.16], [-2.02, 1.43, 21.13], [-2.1, 2.83, 23.15], [-4.03, 4.29, 23.21], [-4.03, 0.16, 25.17], [-1.99, 1.55, 25.19], [-13.97, 3.24, 7.64], [-11.98, 4.36, 7.01], [-15.96, 5.63, 9.08], [-13.97, 1.41, 9.18], [-13.97, 2.83, 11.18], [-15.97, 4.25, 11.13], [0.0, 0.0, 13.14], [-13.97, 1.41, 13.14], [-13.97, 2.82, 15.14], [0.0, 4.23, 15.14], [0.0, 0.0, 17.14], [-13.97, 1.41, 17.14], [-13.97, 2.82, 19.13], [0.0, 4.23, 19.13], [-0.03, 0.02, 21.09], [-13.97, 1.39, 21.09], [-13.97, 2.87, 23.04], [-0.04, 4.21, 23.06], [-0.03, 0.41, 24.56], [-13.96, 1.51, 25.04], [-3.96, 1.99, 48.99], [-7.26, 1.97, 48.99], [-5.6, 0.55, 48.42], [-2.85, 3.32, 48.28], [-8.34, 3.32, 48.28], [-4.08, 4.49, 47.49], [-7.09, 4.48, 47.51], [-2.28, 2.45, 46.72], [-8.89, 2.47, 46.7], [-5.62, 1.19, 46.46], [-5.59, 3.13, 45.44], [-2.96, 0.48, 45.29], [-8.21, 0.51, 45.29], [-4.16, 2.08, 44.24], [-7.02, 2.1, 44.23], [-9.59, 4.43, 44.02], [-9.58, 1.6, 44.03], [-7.02, 4.93, 43.82], [-4.17, 4.9, 43.8], [-8.2, 3.35, 42.75], [-2.96, 3.3, 42.76], [-5.58, 0.29, 42.59], [-5.64, 3.99, 41.6], [-8.88, 5.27, 41.28], [-2.26, 5.18, 41.23], [-7.09, 1.64, 40.58], [-4.15, 1.65, 40.59], [-8.37, 0.56, 39.76], [-2.87, 0.53, 39.77], [-5.62, 3.26, 39.65], [-7.24, 4.84, 39.03], [-3.96, 4.86, 39.0], [-3.97, 2.04, 37.48], [-7.25, 2.02, 37.45], [-5.63, 0.44, 36.83], [-2.87, 3.36, 36.71], [-8.37, 3.38, 36.72], [-4.15, 4.47, 35.88], [-7.09, 4.45, 35.9], [-2.26, 2.36, 35.25], [-8.88, 2.44, 35.19], [-5.64, 1.17, 34.88], [-5.58, 3.12, 33.88], [-2.96, 0.48, 33.71], [-8.2, 0.52, 33.73], [-4.16, 2.08, 32.67], [-7.02, 2.1, 32.66], [-9.59, 4.43, 32.45], [-9.58, 1.6, 32.45], [-7.0, 4.88, 32.26], [-4.25, 4.85, 32.32], [-8.17, 3.35, 31.2], [-2.99, 3.31, 31.22], [-5.56, 0.21, 30.96], [-5.79, 3.97, 29.93], [-8.57, 5.46, 29.88], [-3.22, 5.55, 29.88], [-6.87, 1.61, 28.66], [-3.93, 2.19, 28.44], [-8.48, 0.69, 28.25], [-2.89, 0.63, 28.19], [-5.7, 3.39, 27.91], [-7.82, 4.96, 27.1], [-4.03, 5.18, 27.12], [-11.94, 4.81, 48.99], [-15.25, 4.79, 48.99], [-13.59, 3.38, 48.42], [-10.83, 0.5, 48.28], [-0.36, 0.5, 48.28], [-12.06, 1.67, 47.49], [-15.07, 1.66, 47.51], [-10.26, 5.27, 46.72], [-0.91, 5.29, 46.7], [-13.6, 4.01, 46.46], [-13.57, 0.31, 45.44], [-10.94, 3.31, 45.29], [-0.22, 3.33, 45.29], [-12.15, 4.9, 44.24], [-15.01, 4.93, 44.23], [-1.61, 1.6, 44.02], [-1.6, 4.43, 44.03], [-15.0, 2.1, 43.82], [-12.15, 2.08, 43.8], [-0.22, 0.52, 42.75], [-10.94, 0.48, 42.76], [-13.56, 3.12, 42.59], [-13.62, 1.17, 41.6], [-0.9, 2.45, 41.28], [-10.24, 2.36, 41.23], [-15.07, 4.46, 40.58], [-12.13, 4.47, 40.59], [-0.38, 3.38, 39.76], [-10.85, 3.36, 39.77], [-13.61, 0.44, 39.65], [-15.23, 2.01, 39.03], [-11.94, 2.04, 39.0], [-11.95, 4.86, 37.48], [-15.23, 4.84, 37.45], [-13.61, 3.26, 36.83], [-10.85, 0.54, 36.71], [-0.39, 0.56, 36.72], [-12.13, 1.65, 35.88], [-15.07, 1.63, 35.9], [-10.24, 5.18, 35.25], [-0.9, 5.27, 35.19], [-13.62, 3.99, 34.88], [-13.57, 0.29, 33.88], [-10.95, 3.3, 33.71], [-0.22, 3.34, 33.73], [-12.15, 4.9, 32.67], [-15.01, 4.93, 32.66], [-1.61, 1.6, 32.45], [-1.6, 4.43, 32.45], [-15.0, 2.13, 32.19], [-12.2, 1.98, 32.35], [-0.17, 0.53, 31.21], [-10.93, 0.45, 31.24], [-13.45, 3.0, 30.96], [-13.59, 0.99, 30.16], [-1.03, 2.71, 29.87], [-10.75, 2.83, 30.0], [-14.92, 4.33, 28.98], [-11.4, 5.16, 28.47], [-0.32, 3.28, 28.23], [-10.92, 3.36, 28.2], [-13.55, 0.55, 28.12], [-15.49, 1.62, 27.89], [-12.63, 2.64, 27.93]], "relaxed_positions_A": [[-9.98, 3.24, 7.64], [-7.99, 4.36, 7.01], [-11.97, 5.63, 9.08], [-9.98, 1.41, 9.18], [-9.98, 2.83, 11.18], [-11.97, 4.25, 11.13], [-11.97, 0.0, 13.14], [-9.98, 1.41, 13.14], [-9.98, 2.82, 15.14], [-11.97, 4.23, 15.14], [-11.97, 0.0, 17.14], [-9.98, 1.41, 17.14], [-9.98, 2.82, 19.13], [-11.97, 4.23, 19.13], [-11.94, 0.01, 21.09], [-9.95, 1.42, 21.13], [-9.88, 2.76, 23.19], [-11.92, 4.17, 23.04], [-11.96, 0.38, 24.51], [-9.98, 1.45, 25.22], [-5.99, 3.24, 7.64], [-3.99, 4.36, 7.01], [-7.98, 5.63, 9.08], [-5.99, 1.41, 9.18], [-5.99, 2.83, 11.18], [-7.98, 4.25, 11.13], [-7.98, 0.0, 13.14], [-5.99, 1.41, 13.14], [-5.99, 2.82, 15.14], [-7.98, 4.23, 15.14], [-7.98, 0.0, 17.14], [-5.99, 1.41, 17.14], [-5.99, 2.82, 19.13], [-7.98, 4.23, 19.13], [-7.97, 5.63, 21.16], [-5.99, 1.42, 21.14], [-5.99, 2.79, 23.18], [-7.96, 4.24, 23.19], [-7.95, 0.03, 25.17], [-6.02, 1.53, 25.21], [-2.0, 3.24, 7.64], [-0.0, 4.36, 7.01], [-3.99, 5.63, 9.08], [-2.0, 1.41, 9.18], [-1.99, 2.83, 11.18], [-3.99, 4.25, 11.13], [-3.99, 0.0, 13.14], [-2.0, 1.41, 13.14], [-2.0, 2.82, 15.14], [-3.99, 4.23, 15.14], [-3.99, 0.0, 17.14], [-2.0, 1.41, 17.14], [-2.0, 2.82, 19.13], [-3.99, 4.23, 19.13], [-4.01, 5.63, 21.16], [-2.02, 1.43, 21.14], [-2.1, 2.83, 23.15], [-4.04, 4.29, 23.22], [-4.03, 0.16, 25.17], [-1.99, 1.55, 25.2], [-13.97, 3.24, 7.64], [-11.98, 4.36, 7.01], [-15.96, 5.63, 9.08], [-13.97, 1.41, 9.18], [-13.97, 2.83, 11.18], [-15.97, 4.25, 11.13], [0.0, 0.0, 13.14], [-13.97, 1.41, 13.14], [-13.97, 2.82, 15.14], [0.0, 4.23, 15.14], [0.0, 0.0, 17.14], [-13.97, 1.41, 17.14], [-13.97, 2.82, 19.13], [0.0, 4.23, 19.13], [-0.03, 0.02, 21.09], [-13.97, 1.39, 21.09], [-13.98, 2.87, 23.03], [-0.05, 4.21, 23.06], [-0.02, 0.42, 24.56], [-13.96, 1.53, 25.05], [-3.96, 1.98, 48.98], [-7.26, 1.96, 48.98], [-5.6, 0.55, 48.41], [-2.85, 3.32, 48.27], [-8.34, 3.32, 48.26], [-4.08, 4.49, 47.48], [-7.09, 4.48, 47.5], [-2.28, 2.44, 46.71], [-8.89, 2.46, 46.69], [-5.62, 1.18, 46.45], [-5.59, 3.12, 45.42], [-2.96, 0.48, 45.28], [-8.2, 0.5, 45.28], [-4.16, 2.07, 44.23], [-7.02, 2.1, 44.22], [-9.59, 4.42, 44.01], [-9.58, 1.6, 44.01], [-7.01, 4.92, 43.8], [-4.16, 4.89, 43.79], [-8.2, 3.34, 42.73], [-2.96, 3.29, 42.75], [-5.58, 0.29, 42.58], [-5.64, 3.98, 41.59], [-8.88, 5.26, 41.27], [-2.26, 5.18, 41.22], [-7.08, 1.63, 40.56], [-4.15, 1.64, 40.58], [-8.37, 0.55, 39.74], [-2.86, 0.53, 39.76], [-5.62, 3.26, 39.64], [-7.24, 4.83, 39.02], [-3.96, 4.85, 38.99], [-3.96, 2.04, 37.47], [-7.25, 2.01, 37.44], [-5.62, 0.43, 36.82], [-2.87, 3.35, 36.69], [-8.37, 3.37, 36.7], [-4.15, 4.46, 35.87], [-7.08, 4.45, 35.89], [-2.26, 2.35, 35.24], [-8.88, 2.44, 35.18], [-5.64, 1.16, 34.87], [-5.58, 3.11, 33.87], [-2.96, 0.47, 33.7], [-8.2, 0.51, 33.71], [-4.16, 2.07, 32.66], [-7.02, 2.1, 32.64], [-9.59, 4.42, 32.43], [-9.58, 1.6, 32.44], [-7.0, 4.87, 32.25], [-4.25, 4.84, 32.31], [-8.16, 3.35, 31.2], [-2.99, 3.3, 31.21], [-5.55, 0.2, 30.95], [-5.81, 3.94, 29.94], [-8.59, 5.44, 29.86], [-3.23, 5.54, 29.88], [-6.85, 1.58, 28.66], [-3.89, 2.18, 28.42], [-8.47, 0.69, 28.24], [-2.88, 0.61, 28.19], [-5.68, 3.36, 27.92], [-7.84, 4.96, 27.1], [-4.04, 5.19, 27.13], [-11.94, 4.8, 48.98], [-15.25, 4.78, 48.98], [-13.58, 3.37, 48.41], [-10.83, 0.49, 48.27], [-0.36, 0.49, 48.26], [-12.06, 1.67, 47.48], [-15.07, 1.65, 47.5], [-10.26, 5.27, 46.71], [-0.91, 5.29, 46.69], [-13.6, 4.0, 46.45], [-13.57, 0.3, 45.42], [-10.94, 3.3, 45.28], [-0.22, 3.33, 45.28], [-12.14, 4.9, 44.23], [-15.01, 4.92, 44.22], [-1.6, 1.6, 44.01], [-1.6, 4.42, 44.01], [-15.0, 2.1, 43.8], [-12.15, 2.07, 43.79], [-0.22, 0.52, 42.73], [-10.94, 0.47, 42.75], [-13.56, 3.11, 42.58], [-13.62, 1.16, 41.59], [-0.9, 2.44, 41.27], [-10.24, 2.36, 41.22], [-15.07, 4.45, 40.56], [-12.13, 4.46, 40.58], [-0.38, 3.37, 39.74], [-10.85, 3.35, 39.76], [-13.61, 0.44, 39.64], [-15.22, 2.01, 39.02], [-11.94, 2.03, 38.99], [-11.95, 4.86, 37.47], [-15.23, 4.83, 37.44], [-13.61, 3.25, 36.82], [-10.85, 0.53, 36.69], [-0.39, 0.55, 36.7], [-12.13, 1.64, 35.87], [-15.07, 1.62, 35.89], [-10.24, 5.17, 35.24], [-0.9, 5.26, 35.18], [-13.62, 3.99, 34.87], [-13.56, 0.29, 33.87], [-10.95, 3.29, 33.7], [-0.22, 3.34, 33.71], [-12.14, 4.9, 32.66], [-15.01, 4.92, 32.64], [-1.6, 1.6, 32.43], [-1.6, 4.42, 32.44], [-15.0, 2.11, 32.19], [-12.2, 1.97, 32.36], [-0.16, 0.53, 31.21], [-10.93, 0.44, 31.23], [-13.44, 2.99, 30.96], [-13.6, 0.98, 30.16], [-1.0, 2.73, 29.88], [-10.82, 2.88, 30.06], [-14.91, 4.34, 28.95], [-11.4, 5.15, 28.44], [-0.31, 3.28, 28.24], [-10.91, 3.35, 28.25], [-13.55, 0.55, 28.12], [-15.49, 1.63, 27.9], [-12.6, 2.62, 27.95]], "largest_force_eV_per_A": 0.038}, "run_times": ["structure search with the learned potential PET-MAD and D3 (208 atoms): 539 s on 16 vCPUs (AMD EPYC).", "r²SCAN+rVV10 potentials and edges of a bulk crystal in our DFT code, 2 runs (2 to 32 atoms): 5 to 11 s each on 16 vCPUs (AMD EPYC, Intel Xeon).", "HSE06 band edges of a bulk crystal in our DFT code (2 atoms): 6 s on 16 vCPUs (AMD EPYC).", "HSE06 band edges of a bulk crystal in our DFT code (32 atoms): 25 s on 60 vCPUs (AMD EPYC).", "r²SCAN+rVV10 relaxation of a slab in our DFT code, 3 runs (80 to 208 atoms): 77 to 712 s each on 16 vCPUs (AMD EPYC).", "r²SCAN+rVV10 single point of a slab in our DFT code, 3 runs (80 to 208 atoms): 89 to 455 s each on 16 vCPUs (AMD EPYC, Intel Xeon)."]}